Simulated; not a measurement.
{"series": "Core-level shifts of the host's atoms around a guest on a site of Ga next to a vacancy of Ga in zinc-blende GaAs", "what_changes": "the guest and the charge, and with them at times the shape or the kind of site", "about": "These values are gathered from the members' own records, and the series may have further members that aren't given here. A pair of members is compared in the methods that have both. The methods disagree on it if two put it in opposite orders, each by more than any stated margin, and it's otherwise too close to tell if one is within that margin. Signs are counted likewise. A percentage is null where the mean size is within the margin. Agreement between methods doesn't show that they're right.", "quantities": [{"quantity": "the As 3d shift of any As that is bonded to H, or else of the defect's own As, or else of the one whose bonds it changes most, or if our count of bonds finds none, of the one within 5.5 Å that has the largest initial-state shift, against its own site in the perfect crystal (or, if it's on none, the mean of the sites), in eV", "methods_and_checks": ["Each is a ΔSCF shift in VASP, with a whole core hole, on r²SCAN's structure in a cell of 216 sites, and is positive for a higher binding energy. A small v is a vacancy. This method missed its lab check: r²SCAN's shifts of hosts' atoms were a mean 56% off those measured for the same bonds at surfaces, at interfaces and in films, mostly too large at charged defects and too small at neutral ones, and its shifts of guests were 89% off. That of Si–H in silicon had the wrong sign, and no metal's line was checked. This PAW file for As freezes the shallow 3d shell that holds the hole, which can put its shifts off, above all beside O or F. With one k-point, atoms that should be alike beside a deep defect in silicon can differ in their places and shifts, and the most shifted of them is the one given. This host's narrow gap probably gives it the same error."], "members": [{"member": "B_Ga–v_Ga(-3)", "note": "The As is on or near a site of its own, 2.1 Å from the nearest part of the defect, and has 1 B at 2.13 Å and 2 Ga at 2.45 to 2.46 Å.", "r²SCAN": -1.21, "HSE06": -1.23, "PBEsol": -1.11}, {"member": "Si_Ga–v_Ga(-2)", "note": "The As is on or near a site of its own, 2.3 Å from the nearest part of the defect, and has 1 Si at 2.36 Å and 2 Ga at 2.46 Å.", "r²SCAN": -0.71, "HSE06": -0.72, "PBEsol": -0.65}, {"member": "Sn_Ga–v_Ga(-2)", "note": "The As is on or near a site of its own, 2.1 Å from the nearest part of the defect, and has 2 Ga at 2.45 Å and 1 Sn at 2.59 Å.", "r²SCAN": -0.72, "HSE06": -0.71, "PBEsol": -0.65}], "agreement": {"margin": 0.1, "all methods": {"on_each_member's_sign": {"agree": 3, "disagree": 0}, "on_each_pair's_order": {"agree": 2, "disagree": 0, "too_close_to_tell": 1}}, "HSE06 against r²SCAN": {"on_each_member's_sign": {"agree": 3, "disagree": 0}, "on_each_pair's_order": {"agree": 2, "disagree": 0, "too_close_to_tell": 1}, "mean_difference": -0.00667, "mean_absolute_difference_as_percent_of_the_mean_size": 1.5, "mean_absolute_difference_in_changes_between_members_as_percent_of_their_mean_size": 6.0}, "PBEsol against r²SCAN": {"on_each_member's_sign": {"agree": 3, "disagree": 0}, "on_each_pair's_order": {"agree": 2, "disagree": 0, "too_close_to_tell": 1}, "mean_difference": 0.0767, "mean_absolute_difference_as_percent_of_the_mean_size": 8.7, "mean_absolute_difference_in_changes_between_members_as_percent_of_their_mean_size": 8.0}}}]}